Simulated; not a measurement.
{"series": "Thermal ALD on NiSi₂(111) with SiH3CH3", "what_changes": "the metal's precursor", "about": "These values are gathered from the members' own records, and the series may have further members that aren't given here. A pair of members is compared in the methods that have both. The methods disagree on it if two put it in opposite orders, each by more than any stated margin, and it's otherwise too close to tell if one is within that margin. Signs are counted likewise. A percentage is null where the mean size is within the margin. Agreement between methods doesn't show that they're right.", "quantities": [{"quantity": "the lowest temperature at which the film grows, limited or not, in K", "methods_and_checks": ["Our own mean-field simulations of thermal ALD on one face of the film, every 25 °C from 50 to 650 °C, with rate constants from plane-wave DFT: rev-vdW-DF2's structures and vibrations, and each functional's single points. Doses are 10 Pa of the precursor for 2 s and 100 Pa of each co-reactant for 10 s. optB88-vdW is close kin to rev-vdW-DF2, and RPBE has no dispersion, which can give a molecule a false barrier to landing. The model has only the film's own surface and buries free carbon only where a quantity says so, so it can miss the decomposition that ends a real window. It assumes that by-products never return, so that an uphill cycle can run, that a dose of Si or B limits itself, and that just one layer of a compound film can react in a cycle, and mixes freely. It also assumes that H and a co-reactant's own species don't crowd the precursor's, though in DFT's layers they do. Many windows rest on that, so a note gives rev-vdW-DF2's value with shared crowding where it differs. Each cycle has its own list of steps, whose choice can change a carbon-bearing precursor's growth hundreds of times, and decide whether there is any. A full layer can jam, since a step's products need their whole size in it, which can give a false lack of growth. Growth can be very sensitive to those sizes: making one residue 7% smaller cut one cycle's a hundredfold, and giving fragments that differ only in H their own sizes, in place of one, moved some onsets by over 200 K, in several functionals alike. Growth counts as the film's where it's near its composition, the precursor doesn't go on depositing with its residues, and no one foreign solid stays favoured, with over one atom a nm² of its foreign elements on the face, through all the doses (in unlimited growth, the precursor's) of the last cycle, or of most of the last ones where they swing. One usually is after some dose, so a real film may be impure. Growth doesn't count as self-limited where a longer dose of the precursor, or of a co-reactant with Al or Zn, was found to raise the deposit steeply, to several layers. All four functionals put every checked deposition from a halide, a carbonyl or RuO4 too far uphill, by about half of its enthalpy's mean size, so a lack of growth, or etching, may be false even where they agree. This model missed our pass mark against published processes (70% of each outcome right, and temperatures within 50 K, better than guessing their median and 75% in order). So did an earlier version, whose cases guided its changes. It ran at its own doses, on flat faces, and is fitted to no case, but wasn't built blind to any. Growth counted, self-limited or not, at any temperature that the paper tried, unless one foreign solid stayed favoured. The figures are rev-vdW-DF2's. Its new cases are too few for a pass. Of 6 processes that grew the metal, it grew it in 3, but all of those are just old cases with one more dose. In 6 that grew an oxide or a nitride, it grew no metal, but nothing else either. For 7 precursors, its temperatures of decomposition were a mean 219 K from the published ones (42% of the absolute temperature; +162 K with its sign), or 120 K (23%; +40 K) if their carbon can become graphite, against 85 K for guessing their median. Many of the published ones are only upper bounds, and one is disputed. On the old cases, which are no test of the changes, it grew the metal in 19 of the 24 that did (RPBE in 4, and rev-vdW-DF2 in 2 if every adsorbate crowds every other), and wrongly in 3 of the 11 that didn't. It was off by 78 K (16%; +58 K) in 18 lowest reported temperatures of growth, against 47 K for guessing, and by 267 K (50%; +255 K) in 8 of decomposition, or 126 K (24%; +37 K) with graphite, against 86 K. Temperatures outside 50 to 650 °C count as those ends, and without graphite 9 of the 15 precursors didn't decompose below 650 °C. Most of the processes that grew the metal burn the ligands of Ru, Rh or Ir, and none confirms the model's growth from a chloride, or of a silicide or an aluminide. The model also missed our pass mark on published processes for Co, Cu, Ni, Pt, W and four nitrides, with no silicide or aluminide among them. They were listed beforehand, but the model was then changed after runs on closely related cycles, and a few weren't calculated. In rev-vdW-DF2 it grew the metal in 13 of 15 that did (7 if every adsorbate crowds every other, and 4 in RPBE), though two of those were only a Cu precursor's own decomposition. The count stayed at 13 until more of nitrogen's steps were added, which made it 14, but that came after these results had been seen, so the gain is no test. It grew the metal in just 2 of 12 more that had been set aside as poorer tests. It grew a conducting nitride in 2 of 10 that did, and only from 450 °C. Of 28 that gave an oxide, another nitride or nothing, it wrongly grew the conductor in 11 (4 with that crowding), and nothing in 14. With O₂ or O₃ as the only co-reactant, all 12 processes of Co, Cu, Ni and W really gave oxides, but it gave the metal in 7. It was off by a mean 122 K (23% of the absolute temperature; +89 K with its sign) in 11 lowest reported temperatures of growth, most of all on the nitrides, against 79 K for guessing their median. In 11 temperatures of decomposition, many only bounds and none on Cu or Ni, it was off by 264 K (51%; +264 K), or 135 K (26%; +84 K) with graphite, against 66 K. Those figures count as 650 °C the 2 that didn't grow below that, and the 7 that didn't decompose (1 with graphite)."], "members": [{"member": "Ni(CH2CHCH2)2", "note": "None up to 923 K in rev-vdW-DF2, r²SCAN+rVV10, optB88-vdW and RPBE. Any metal from the precursor by itself grows at this compound face's rates, though it would soon cover the face, so such growth may be false. The precursor's carbon has no sink in the model's main runs, so any that stays shuts the face, and limits the growth by assumption. A lack of deposition by the precursor alone, or a window's upper end, is therefore no sign that it's stable. In the other limit, if its carbon can also become graphite with no barrier, which may be too easy, the precursor alone first goes on depositing at 250 °C in rev-vdW-DF2. Only bare C atoms and chains become graphite, so any other fragments can jam the face, and delay that by over 100 K. At 225 °C in RPBE, where no growth is given, Ni starts to deposit within 200 more cycles, though perhaps not as the pure film. A functional was run so long at one temperature at most, so growth may start late at others too. Near or below the simulated amounts of Ni*, CH2CHCH2* and CH3*, DFT's layers rebuild the face or react, so their saturation is unsure, and a real face may go on reacting."}, {"member": "Ni(CH2CHCH2)Cp", "note": "None up to 923 K in r²SCAN+rVV10 and RPBE. How much of it would form wasn't calculated. Any metal from the precursor by itself grows at this compound face's rates, though it would soon cover the face, so such growth may be false. The precursor's carbon has no sink in the model's main runs, so any that stays shuts the face, and limits the growth by assumption. A lack of deposition by the precursor alone, or a window's upper end, is therefore no sign that it's stable. In the other limit, if its carbon can also become graphite with no barrier, which may be too easy, the precursor alone first goes on depositing at 550 °C in rev-vdW-DF2. Only bare C atoms and chains become graphite, so any other fragments can jam the face, and delay that by over 100 K. Near or below the simulated amounts of CH3*, DFT's layers rebuild the face or react, so their saturation is unsure, and a real face may go on reacting.", "rev-vdW-DF2": 923.0, "optB88-vdW": 923.0}, {"member": "Ni(CO)4", "note": "None up to 923 K in RPBE. With shared crowding, none. How much of it would form wasn't calculated. Any metal from the precursor by itself grows at this compound face's rates, though it would soon cover the face, so such growth may be false. The precursor's carbon has no sink in the model's main runs, so any that stays shuts the face, and limits the growth by assumption. A lack of deposition by the precursor alone, or a window's upper end, is therefore no sign that it's stable. In the other limit, if its carbon can also become graphite with no barrier, which may be too easy, the precursor alone first goes on depositing at 275 °C in rev-vdW-DF2. Only bare C atoms and chains become graphite, so any other fragments can jam the face, and delay that by over 100 K. At 450 °C in r²SCAN+rVV10 the cycles don't settle, but swing, and their mean is given. Such swings need the model's uniform layer, and may not be real. Near or below the simulated amounts of CH3*, DFT's layers rebuild the face or react, so their saturation is unsure, and a real face may go on reacting.", "rev-vdW-DF2": 698.0, "r²SCAN+rVV10": 723.0, "optB88-vdW": 798.0}, {"member": "Ni(EtCp)2", "note": "None up to 923 K in rev-vdW-DF2, r²SCAN+rVV10, optB88-vdW and RPBE. How much of it would form wasn't calculated. Any metal from the precursor by itself grows at this compound face's rates, though it would soon cover the face, so such growth may be false. The precursor's carbon has no sink in the model's main runs, so any that stays shuts the face, and limits the growth by assumption. A lack of deposition by the precursor alone, or a window's upper end, is therefore no sign that it's stable. In the other limit, if its carbon can also become graphite with no barrier, which may be too easy, the precursor alone first goes on depositing at 150 °C in rev-vdW-DF2. Only bare C atoms and chains become graphite, so any other fragments can jam the face, and delay that by over 100 K. Growth counts as self-limited at 500 to 525 °C in r²SCAN+rVV10, though it's unlimited at a lower temperature. Only thresholds tell the two apart, so it may still rise in step with the dose. At 100 °C in optB88-vdW, where no growth is given, Ni starts to deposit within 200 more cycles, though perhaps not as the pure film. A functional was run so long at one temperature at most, so growth may start late at others too. At 325 °C in r²SCAN+rVV10 the cycles don't settle, but swing, and their mean is given. Such swings need the model's uniform layer, and may not be real. Near or below the simulated amounts of Ni* and CH3*, DFT's layers rebuild the face or react, so their saturation is unsure, and a real face may go on reacting."}, {"member": "Ni(Me-amd)2", "note": "None up to 923 K in rev-vdW-DF2, r²SCAN+rVV10, optB88-vdW and RPBE. How much of it would form wasn't calculated. Any metal from the precursor by itself grows at this compound face's rates, though it would soon cover the face, so such growth may be false. As the precursor lands, a ligand already lets go of much of its hold on the metal, so its binding includes that, and its first barriers aren't those of the whole molecule. Whether a search finds such a form is partly chance, and can make similar precursors' binding differ by over 2 eV. The precursor's carbon has no sink in the model's main runs, so any that stays shuts the face, and limits the growth by assumption. A lack of deposition by the precursor alone, or a window's upper end, is therefore no sign that it's stable. In the other limit, if its carbon can also become graphite with no barrier, which may be too easy, the precursor alone first goes on depositing at 325 °C in rev-vdW-DF2. Only bare C atoms and chains become graphite, so any other fragments can jam the face, and delay that by over 100 K. In rev-vdW-DF2 at 250 to 275 and 400 °C a dose converts or removes nearly all of the main solid in the one layer within reach, so with a deeper reach it might go on. Near or below the simulated amounts of Ni* and CH3*, DFT's layers rebuild the face or react, so their saturation is unsure, and a real face may go on reacting."}, {"member": "Ni(PF3)4", "note": "None up to 923 K in rev-vdW-DF2, r²SCAN+rVV10, optB88-vdW and RPBE. Near or below the simulated amounts of CH3*, DFT's layers rebuild the face or react, so their saturation is unsure, and a real face may go on reacting."}, {"member": "Ni(acac)2", "note": "None up to 923 K in rev-vdW-DF2, r²SCAN+rVV10, optB88-vdW and RPBE. The precursor's carbon has no sink in the model's main runs, so any that stays shuts the face, and limits the growth by assumption. A lack of deposition by the precursor alone, or a window's upper end, is therefore no sign that it's stable. In the other limit, if its carbon can also become graphite with no barrier, which may be too easy, the precursor alone still stops up to 650 °C in rev-vdW-DF2. Other residues, or fragments that don't reach bare C, can still shut the face, so that is no sign of stability either. Near or below the simulated amounts of O*, DFT's layers rebuild the face or react, so their saturation is unsure, and a real face may go on reacting."}, {"member": "Ni(dmap)2", "note": "None up to 923 K in rev-vdW-DF2, r²SCAN+rVV10, optB88-vdW and RPBE. The cycles already deposit from 798 K in rev-vdW-DF2 (solid SiO2), 923 K in r²SCAN+rVV10 (solid SiO2) and 798 K in optB88-vdW (solid SiO2), and only the favouring of that solid keeps this from counting. How much of it would form wasn't calculated. Any metal from the precursor by itself grows at this compound face's rates, though it would soon cover the face, so such growth may be false. The precursor's carbon has no sink in the model's main runs, so any that stays shuts the face, and limits the growth by assumption. A lack of deposition by the precursor alone, or a window's upper end, is therefore no sign that it's stable. In the other limit, if its carbon can also become graphite with no barrier, which may be too easy, the precursor alone still stops up to 650 °C in rev-vdW-DF2. Other residues, or fragments that don't reach bare C, can still shut the face, so that is no sign of stability either. Near or below the simulated amounts of O*, DFT's layers rebuild the face or react, so their saturation is unsure, and a real face may go on reacting."}, {"member": "Ni(iPr-amd)2", "note": "None up to 923 K in rev-vdW-DF2, r²SCAN+rVV10, optB88-vdW and RPBE. How much of it would form wasn't calculated. Any metal from the precursor by itself grows at this compound face's rates, though it would soon cover the face, so such growth may be false. As the precursor lands, a ligand already lets go of much of its hold on the metal, so its binding includes that, and its first barriers aren't those of the whole molecule. Whether a search finds such a form is partly chance, and can make similar precursors' binding differ by over 2 eV. The precursor's carbon has no sink in the model's main runs, so any that stays shuts the face, and limits the growth by assumption. A lack of deposition by the precursor alone, or a window's upper end, is therefore no sign that it's stable. Only bare C atoms and chains become graphite, so any other fragments can jam the face, and delay that by over 100 K. Near or below the simulated amounts of CH3*, DFT's layers rebuild the face or react, so their saturation is unsure, and a real face may go on reacting."}, {"member": "Ni(iPr-dad)2", "note": "None up to 923 K in r²SCAN+rVV10, optB88-vdW and RPBE. With shared crowding, none. How much of it would form wasn't calculated. Any metal from the precursor by itself grows at this compound face's rates, though it would soon cover the face, so such growth may be false. The precursor's carbon has no sink in the model's main runs, so any that stays shuts the face, and limits the growth by assumption. A lack of deposition by the precursor alone, or a window's upper end, is therefore no sign that it's stable. In the other limit, if its carbon can also become graphite with no barrier, which may be too easy, the precursor alone first goes on depositing at 400 °C in rev-vdW-DF2. Only bare C atoms and chains become graphite, so any other fragments can jam the face, and delay that by over 100 K. Near or below the simulated amounts of CH3*, DFT's layers rebuild the face or react, so their saturation is unsure, and a real face may go on reacting.", "rev-vdW-DF2": 898.0}, {"member": "Ni(tmeda)Cl2", "note": "None up to 923 K in RPBE. With shared crowding, 848 K. Any metal from the precursor by itself grows at this compound face's rates, though it would soon cover the face, so such growth may be false. The precursor's carbon has no sink in the model's main runs, so any that stays shuts the face, and limits the growth by assumption. A lack of deposition by the precursor alone, or a window's upper end, is therefore no sign that it's stable. In the other limit, if its carbon can also become graphite with no barrier, which may be too easy, the precursor alone first goes on depositing at 575 °C in rev-vdW-DF2. Only bare C atoms and chains become graphite, so any other fragments can jam the face, and delay that by over 100 K. Each functional takes free Ni(tmeda)Cl2 at its own lowest spin, with 0 unpaired electrons in rev-vdW-DF2, but 2 in r²SCAN+rVV10 and 2 in RPBE. On the face they all began from rev-vdW-DF2's spin, so one that favours another may bind it too weakly, by up to several tenths of an eV. At 175 °C in rev-vdW-DF2; 200 °C in optB88-vdW, where no growth is given, Ni starts to deposit within 200 more cycles, though perhaps not as the pure film. A functional was run so long at one temperature at most, so growth may start late at others too. Near or below the simulated amounts of Ni*, CH3* and Cl*, DFT's layers rebuild the face or react, so their saturation is unsure, and a real face may go on reacting.", "optB88-vdW": 873.0}, {"member": "NiCl2", "note": "None up to 923 K in optB88-vdW and RPBE. With shared crowding, none. For this halide the functionals may err downhill. rev-vdW-DF2's enthalpy of NiCl2(g) → Ni(s) + Cl2(g) at 25 °C is 0.29 eV, 63% under CCSD(T)'s 0.78 (which uses the metal's measured sublimation), and optB88-vdW's is near it. So their growth, above all by the precursor alone, may be false or begin too cold. Any metal from the precursor by itself grows at this compound face's rates, though it would soon cover the face, so such growth may be false. In rev-vdW-DF2 NiCl2's dose is over 10,000 times its vapour pressure at 50 to 275 °C, so it would probably just condense there. The model doesn't let it, so any growth there may be false. At 125 °C in rev-vdW-DF2, where no growth is given, Ni starts to deposit within 200 more cycles, though perhaps not as the pure film. A functional was run so long at one temperature at most, so growth may start late at others too. In rev-vdW-DF2 at 275 to 400 °C a dose converts or removes nearly all of the main solid in the one layer within reach, so with a deeper reach it might go on. Near or below the simulated amounts of Ni* and Cl*, DFT's layers rebuild the face or react, so their saturation is unsure, and a real face may go on reacting.", "rev-vdW-DF2": 898.0}, {"member": "NiCp(NO)", "note": "None up to 923 K in rev-vdW-DF2, r²SCAN+rVV10, optB88-vdW and RPBE. The cycles already deposit from 798 K in rev-vdW-DF2 (solid C), 898 K in r²SCAN+rVV10 (solid SiC) and 798 K in optB88-vdW (solid C), and only the favouring of that solid keeps this from counting. How much of it would form wasn't calculated. Any metal from the precursor by itself grows at this compound face's rates, though it would soon cover the face, so such growth may be false. The precursor's carbon has no sink in the model's main runs, so any that stays shuts the face, and limits the growth by assumption. A lack of deposition by the precursor alone, or a window's upper end, is therefore no sign that it's stable. In the other limit, if its carbon can also become graphite with no barrier, which may be too easy, the precursor alone still stops up to 650 °C in rev-vdW-DF2. Other residues, or fragments that don't reach bare C, can still shut the face, so that is no sign of stability either. Near or below the simulated amounts of N* and O*, DFT's layers rebuild the face or react, so their saturation is unsure, and a real face may go on reacting."}, {"member": "NiCp2", "note": "None up to 923 K in r²SCAN+rVV10 and RPBE. With shared crowding, none. How much of it would form wasn't calculated. Any metal from the precursor by itself grows at this compound face's rates, though it would soon cover the face, so such growth may be false. The precursor's carbon has no sink in the model's main runs, so any that stays shuts the face, and limits the growth by assumption. A lack of deposition by the precursor alone, or a window's upper end, is therefore no sign that it's stable. In the other limit, if its carbon can also become graphite with no barrier, which may be too easy, the precursor alone first goes on depositing at 625 °C in rev-vdW-DF2. Only bare C atoms and chains become graphite, so any other fragments can jam the face, and delay that by over 100 K. In rev-vdW-DF2 at 400 °C a dose converts or removes nearly all of the main solid in the one layer within reach, so with a deeper reach it might go on. Near or below the simulated amounts of CH3*, DFT's layers rebuild the face or react, so their saturation is unsure, and a real face may go on reacting.", "rev-vdW-DF2": 923.0, "optB88-vdW": 923.0}]}, {"quantity": "the lowest temperature at which the precursor by itself goes on depositing its metal, or a carbide, nitride, oxide or phosphide of it, in K", "methods_and_checks": ["Our own mean-field simulations of thermal ALD on one face of the film, every 25 °C from 50 to 650 °C, with rate constants from plane-wave DFT: rev-vdW-DF2's structures and vibrations, and each functional's single points. Doses are 10 Pa of the precursor for 2 s and 100 Pa of each co-reactant for 10 s. optB88-vdW is close kin to rev-vdW-DF2, and RPBE has no dispersion, which can give a molecule a false barrier to landing. The model has only the film's own surface and buries free carbon only where a quantity says so, so it can miss the decomposition that ends a real window. It assumes that by-products never return, so that an uphill cycle can run, that a dose of Si or B limits itself, and that just one layer of a compound film can react in a cycle, and mixes freely. It also assumes that H and a co-reactant's own species don't crowd the precursor's, though in DFT's layers they do. Many windows rest on that, so a note gives rev-vdW-DF2's value with shared crowding where it differs. Each cycle has its own list of steps, whose choice can change a carbon-bearing precursor's growth hundreds of times, and decide whether there is any. A full layer can jam, since a step's products need their whole size in it, which can give a false lack of growth. Growth can be very sensitive to those sizes: making one residue 7% smaller cut one cycle's a hundredfold, and giving fragments that differ only in H their own sizes, in place of one, moved some onsets by over 200 K, in several functionals alike. Growth counts as the film's where it's near its composition, the precursor doesn't go on depositing with its residues, and no one foreign solid stays favoured, with over one atom a nm² of its foreign elements on the face, through all the doses (in unlimited growth, the precursor's) of the last cycle, or of most of the last ones where they swing. One usually is after some dose, so a real film may be impure. Growth doesn't count as self-limited where a longer dose of the precursor, or of a co-reactant with Al or Zn, was found to raise the deposit steeply, to several layers. All four functionals put every checked deposition from a halide, a carbonyl or RuO4 too far uphill, by about half of its enthalpy's mean size, so a lack of growth, or etching, may be false even where they agree. This model missed our pass mark against published processes (70% of each outcome right, and temperatures within 50 K, better than guessing their median and 75% in order). So did an earlier version, whose cases guided its changes. It ran at its own doses, on flat faces, and is fitted to no case, but wasn't built blind to any. Growth counted, self-limited or not, at any temperature that the paper tried, unless one foreign solid stayed favoured. The figures are rev-vdW-DF2's. Its new cases are too few for a pass. Of 6 processes that grew the metal, it grew it in 3, but all of those are just old cases with one more dose. In 6 that grew an oxide or a nitride, it grew no metal, but nothing else either. For 7 precursors, its temperatures of decomposition were a mean 219 K from the published ones (42% of the absolute temperature; +162 K with its sign), or 120 K (23%; +40 K) if their carbon can become graphite, against 85 K for guessing their median. Many of the published ones are only upper bounds, and one is disputed. On the old cases, which are no test of the changes, it grew the metal in 19 of the 24 that did (RPBE in 4, and rev-vdW-DF2 in 2 if every adsorbate crowds every other), and wrongly in 3 of the 11 that didn't. It was off by 78 K (16%; +58 K) in 18 lowest reported temperatures of growth, against 47 K for guessing, and by 267 K (50%; +255 K) in 8 of decomposition, or 126 K (24%; +37 K) with graphite, against 86 K. Temperatures outside 50 to 650 °C count as those ends, and without graphite 9 of the 15 precursors didn't decompose below 650 °C. Most of the processes that grew the metal burn the ligands of Ru, Rh or Ir, and none confirms the model's growth from a chloride, or of a silicide or an aluminide. The model also missed our pass mark on published processes for Co, Cu, Ni, Pt, W and four nitrides, with no silicide or aluminide among them. They were listed beforehand, but the model was then changed after runs on closely related cycles, and a few weren't calculated. In rev-vdW-DF2 it grew the metal in 13 of 15 that did (7 if every adsorbate crowds every other, and 4 in RPBE), though two of those were only a Cu precursor's own decomposition. The count stayed at 13 until more of nitrogen's steps were added, which made it 14, but that came after these results had been seen, so the gain is no test. It grew the metal in just 2 of 12 more that had been set aside as poorer tests. It grew a conducting nitride in 2 of 10 that did, and only from 450 °C. Of 28 that gave an oxide, another nitride or nothing, it wrongly grew the conductor in 11 (4 with that crowding), and nothing in 14. With O₂ or O₃ as the only co-reactant, all 12 processes of Co, Cu, Ni and W really gave oxides, but it gave the metal in 7. It was off by a mean 122 K (23% of the absolute temperature; +89 K with its sign) in 11 lowest reported temperatures of growth, most of all on the nitrides, against 79 K for guessing their median. In 11 temperatures of decomposition, many only bounds and none on Cu or Ni, it was off by 264 K (51%; +264 K), or 135 K (26%; +84 K) with graphite, against 66 K. Those figures count as 650 °C the 2 that didn't grow below that, and the 7 that didn't decompose (1 with graphite)."], "members": [{"member": "Ni(CH2CHCH2)2", "note": "Any metal from the precursor by itself grows at this compound face's rates, though it would soon cover the face, so such growth may be false. The precursor's carbon has no sink in the model's main runs, so any that stays shuts the face, and limits the growth by assumption. A lack of deposition by the precursor alone, or a window's upper end, is therefore no sign that it's stable. In the other limit, if its carbon can also become graphite with no barrier, which may be too easy, the precursor alone first goes on depositing at 250 °C in rev-vdW-DF2. Only bare C atoms and chains become graphite, so any other fragments can jam the face, and delay that by over 100 K. Near or below the simulated amounts of Ni*, CH2CHCH2* and CH3*, DFT's layers rebuild the face or react, so their saturation is unsure, and a real face may go on reacting.", "rev-vdW-DF2": 523.0, "r²SCAN+rVV10": 523.0, "optB88-vdW": 523.0, "RPBE": 498.0}, {"member": "Ni(CH2CHCH2)Cp", "note": "No temperature can be given in RPBE. With shared crowding, 823 K. Any metal from the precursor by itself grows at this compound face's rates, though it would soon cover the face, so such growth may be false. The precursor's carbon has no sink in the model's main runs, so any that stays shuts the face, and limits the growth by assumption. A lack of deposition by the precursor alone, or a window's upper end, is therefore no sign that it's stable. In the other limit, if its carbon can also become graphite with no barrier, which may be too easy, the precursor alone first goes on depositing at 550 °C in rev-vdW-DF2. Only bare C atoms and chains become graphite, so any other fragments can jam the face, and delay that by over 100 K. Near or below the simulated amounts of CH3*, DFT's layers rebuild the face or react, so their saturation is unsure, and a real face may go on reacting.", "rev-vdW-DF2": 873.0, "r²SCAN+rVV10": 898.0, "optB88-vdW": 873.0}, {"member": "Ni(CO)4", "note": "No temperature can be given in RPBE. With shared crowding, none. Any metal from the precursor by itself grows at this compound face's rates, though it would soon cover the face, so such growth may be false. The precursor's carbon has no sink in the model's main runs, so any that stays shuts the face, and limits the growth by assumption. A lack of deposition by the precursor alone, or a window's upper end, is therefore no sign that it's stable. In the other limit, if its carbon can also become graphite with no barrier, which may be too easy, the precursor alone first goes on depositing at 275 °C in rev-vdW-DF2. Only bare C atoms and chains become graphite, so any other fragments can jam the face, and delay that by over 100 K.", "optB88-vdW": 498.0}, {"member": "Ni(EtCp)2", "note": "No temperature can be given in RPBE. With shared crowding, none. Any metal from the precursor by itself grows at this compound face's rates, though it would soon cover the face, so such growth may be false. The precursor's carbon has no sink in the model's main runs, so any that stays shuts the face, and limits the growth by assumption. A lack of deposition by the precursor alone, or a window's upper end, is therefore no sign that it's stable. In the other limit, if its carbon can also become graphite with no barrier, which may be too easy, the precursor alone first goes on depositing at 150 °C in rev-vdW-DF2. Only bare C atoms and chains become graphite, so any other fragments can jam the face, and delay that by over 100 K. Near or below the simulated amounts of Ni* and CH3*, DFT's layers rebuild the face or react, so their saturation is unsure, and a real face may go on reacting.", "rev-vdW-DF2": 423.0, "optB88-vdW": 398.0}, {"member": "Ni(Me-amd)2", "note": "With shared crowding, 748 K. Any metal from the precursor by itself grows at this compound face's rates, though it would soon cover the face, so such growth may be false. As the precursor lands, a ligand already lets go of much of its hold on the metal, so its binding includes that, and its first barriers aren't those of the whole molecule. Whether a search finds such a form is partly chance, and can make similar precursors' binding differ by over 2 eV. The precursor's carbon has no sink in the model's main runs, so any that stays shuts the face, and limits the growth by assumption. A lack of deposition by the precursor alone, or a window's upper end, is therefore no sign that it's stable. In the other limit, if its carbon can also become graphite with no barrier, which may be too easy, the precursor alone first goes on depositing at 325 °C in rev-vdW-DF2. Only bare C atoms and chains become graphite, so any other fragments can jam the face, and delay that by over 100 K. Near or below the simulated amounts of Ni* and CH3*, DFT's layers rebuild the face or react, so their saturation is unsure, and a real face may go on reacting.", "RPBE": 673.0}, {"member": "Ni(PF3)4", "note": "None up to 923 K in rev-vdW-DF2, r²SCAN+rVV10, optB88-vdW and RPBE."}, {"member": "Ni(acac)2", "note": "No temperature can be given in rev-vdW-DF2, r²SCAN+rVV10, optB88-vdW and RPBE. The precursor's carbon has no sink in the model's main runs, so any that stays shuts the face, and limits the growth by assumption. A lack of deposition by the precursor alone, or a window's upper end, is therefore no sign that it's stable. In the other limit, if its carbon can also become graphite with no barrier, which may be too easy, the precursor alone still stops up to 650 °C in rev-vdW-DF2. Other residues, or fragments that don't reach bare C, can still shut the face, so that is no sign of stability either. Near or below the simulated amounts of O*, DFT's layers rebuild the face or react, so their saturation is unsure, and a real face may go on reacting."}, {"member": "Ni(dmap)2", "note": "No temperature can be given in RPBE. With shared crowding, none. Any metal from the precursor by itself grows at this compound face's rates, though it would soon cover the face, so such growth may be false. The precursor's carbon has no sink in the model's main runs, so any that stays shuts the face, and limits the growth by assumption. A lack of deposition by the precursor alone, or a window's upper end, is therefore no sign that it's stable. In the other limit, if its carbon can also become graphite with no barrier, which may be too easy, the precursor alone still stops up to 650 °C in rev-vdW-DF2. Other residues, or fragments that don't reach bare C, can still shut the face, so that is no sign of stability either. Near or below the simulated amounts of O*, DFT's layers rebuild the face or react, so their saturation is unsure, and a real face may go on reacting.", "rev-vdW-DF2": 823.0, "r²SCAN+rVV10": 898.0, "optB88-vdW": 848.0}, {"member": "Ni(iPr-amd)2", "note": "No temperature can be given in RPBE. Any metal from the precursor by itself grows at this compound face's rates, though it would soon cover the face, so such growth may be false. As the precursor lands, a ligand already lets go of much of its hold on the metal, so its binding includes that, and its first barriers aren't those of the whole molecule. Whether a search finds such a form is partly chance, and can make similar precursors' binding differ by over 2 eV. The precursor's carbon has no sink in the model's main runs, so any that stays shuts the face, and limits the growth by assumption. A lack of deposition by the precursor alone, or a window's upper end, is therefore no sign that it's stable. Only bare C atoms and chains become graphite, so any other fragments can jam the face, and delay that by over 100 K. Near or below the simulated amounts of CH3*, DFT's layers rebuild the face or react, so their saturation is unsure, and a real face may go on reacting.", "r²SCAN+rVV10": 673.0}, {"member": "Ni(iPr-dad)2", "note": "No temperature can be given in RPBE. With shared crowding, 723 K. Any metal from the precursor by itself grows at this compound face's rates, though it would soon cover the face, so such growth may be false. The precursor's carbon has no sink in the model's main runs, so any that stays shuts the face, and limits the growth by assumption. A lack of deposition by the precursor alone, or a window's upper end, is therefore no sign that it's stable. In the other limit, if its carbon can also become graphite with no barrier, which may be too easy, the precursor alone first goes on depositing at 400 °C in rev-vdW-DF2. Only bare C atoms and chains become graphite, so any other fragments can jam the face, and delay that by over 100 K. Near or below the simulated amounts of CH3*, DFT's layers rebuild the face or react, so their saturation is unsure, and a real face may go on reacting.", "rev-vdW-DF2": 673.0, "r²SCAN+rVV10": 698.0, "optB88-vdW": 673.0}, {"member": "Ni(tmeda)Cl2", "note": "With shared crowding, 898 K. Any metal from the precursor by itself grows at this compound face's rates, though it would soon cover the face, so such growth may be false. The precursor's carbon has no sink in the model's main runs, so any that stays shuts the face, and limits the growth by assumption. A lack of deposition by the precursor alone, or a window's upper end, is therefore no sign that it's stable. In the other limit, if its carbon can also become graphite with no barrier, which may be too easy, the precursor alone first goes on depositing at 575 °C in rev-vdW-DF2. Only bare C atoms and chains become graphite, so any other fragments can jam the face, and delay that by over 100 K. Each functional takes free Ni(tmeda)Cl2 at its own lowest spin, with 0 unpaired electrons in rev-vdW-DF2, but 2 in r²SCAN+rVV10 and 2 in RPBE. On the face they all began from rev-vdW-DF2's spin, so one that favours another may bind it too weakly, by up to several tenths of an eV. Near or below the simulated amounts of Ni*, CH3* and Cl*, DFT's layers rebuild the face or react, so their saturation is unsure, and a real face may go on reacting.", "rev-vdW-DF2": 848.0, "r²SCAN+rVV10": 848.0, "optB88-vdW": 848.0, "RPBE": 723.0}, {"member": "NiCl2", "note": "For this halide the functionals may err downhill. rev-vdW-DF2's enthalpy of NiCl2(g) → Ni(s) + Cl2(g) at 25 °C is 0.29 eV, 63% under CCSD(T)'s 0.78 (which uses the metal's measured sublimation), and optB88-vdW's is near it. So their growth, above all by the precursor alone, may be false or begin too cold. Any metal from the precursor by itself grows at this compound face's rates, though it would soon cover the face, so such growth may be false. In rev-vdW-DF2 NiCl2's dose is over 10,000 times its vapour pressure at 50 to 275 °C, so it would probably just condense there. The model doesn't let it, so any growth there may be false. Near or below the simulated amounts of Ni* and Cl*, DFT's layers rebuild the face or react, so their saturation is unsure, and a real face may go on reacting.", "r²SCAN+rVV10": 923.0, "RPBE": 898.0}, {"member": "NiCp(NO)", "note": "No temperature can be given in r²SCAN+rVV10, optB88-vdW and RPBE. Any metal from the precursor by itself grows at this compound face's rates, though it would soon cover the face, so such growth may be false. The precursor's carbon has no sink in the model's main runs, so any that stays shuts the face, and limits the growth by assumption. A lack of deposition by the precursor alone, or a window's upper end, is therefore no sign that it's stable. In the other limit, if its carbon can also become graphite with no barrier, which may be too easy, the precursor alone still stops up to 650 °C in rev-vdW-DF2. Other residues, or fragments that don't reach bare C, can still shut the face, so that is no sign of stability either. Near or below the simulated amounts of N* and O*, DFT's layers rebuild the face or react, so their saturation is unsure, and a real face may go on reacting.", "rev-vdW-DF2": 923.0}, {"member": "NiCp2", "note": "No temperature can be given in r²SCAN+rVV10 and RPBE. Any metal from the precursor by itself grows at this compound face's rates, though it would soon cover the face, so such growth may be false. The precursor's carbon has no sink in the model's main runs, so any that stays shuts the face, and limits the growth by assumption. A lack of deposition by the precursor alone, or a window's upper end, is therefore no sign that it's stable. In the other limit, if its carbon can also become graphite with no barrier, which may be too easy, the precursor alone first goes on depositing at 625 °C in rev-vdW-DF2. Only bare C atoms and chains become graphite, so any other fragments can jam the face, and delay that by over 100 K. Near or below the simulated amounts of CH3*, DFT's layers rebuild the face or react, so their saturation is unsure, and a real face may go on reacting.", "rev-vdW-DF2": 923.0, "optB88-vdW": 898.0}]}, {"quantity": "the lowest temperature at which one dose of the precursor by itself leaves a C atom a nm² in broken ligands, in K", "methods_and_checks": ["Our own mean-field simulations of thermal ALD on one face of the film, every 25 °C from 50 to 650 °C, with rate constants from plane-wave DFT: rev-vdW-DF2's structures and vibrations, and each functional's single points. Doses are 10 Pa of the precursor for 2 s and 100 Pa of each co-reactant for 10 s. optB88-vdW is close kin to rev-vdW-DF2, and RPBE has no dispersion, which can give a molecule a false barrier to landing. The model has only the film's own surface and buries free carbon only where a quantity says so, so it can miss the decomposition that ends a real window. It assumes that by-products never return, so that an uphill cycle can run, that a dose of Si or B limits itself, and that just one layer of a compound film can react in a cycle, and mixes freely. It also assumes that H and a co-reactant's own species don't crowd the precursor's, though in DFT's layers they do. Many windows rest on that, so a note gives rev-vdW-DF2's value with shared crowding where it differs. Each cycle has its own list of steps, whose choice can change a carbon-bearing precursor's growth hundreds of times, and decide whether there is any. A full layer can jam, since a step's products need their whole size in it, which can give a false lack of growth. Growth can be very sensitive to those sizes: making one residue 7% smaller cut one cycle's a hundredfold, and giving fragments that differ only in H their own sizes, in place of one, moved some onsets by over 200 K, in several functionals alike. Growth counts as the film's where it's near its composition, the precursor doesn't go on depositing with its residues, and no one foreign solid stays favoured, with over one atom a nm² of its foreign elements on the face, through all the doses (in unlimited growth, the precursor's) of the last cycle, or of most of the last ones where they swing. One usually is after some dose, so a real film may be impure. Growth doesn't count as self-limited where a longer dose of the precursor, or of a co-reactant with Al or Zn, was found to raise the deposit steeply, to several layers. All four functionals put every checked deposition from a halide, a carbonyl or RuO4 too far uphill, by about half of its enthalpy's mean size, so a lack of growth, or etching, may be false even where they agree. This model missed our pass mark against published processes (70% of each outcome right, and temperatures within 50 K, better than guessing their median and 75% in order). So did an earlier version, whose cases guided its changes. It ran at its own doses, on flat faces, and is fitted to no case, but wasn't built blind to any. Growth counted, self-limited or not, at any temperature that the paper tried, unless one foreign solid stayed favoured. The figures are rev-vdW-DF2's. Its new cases are too few for a pass. Of 6 processes that grew the metal, it grew it in 3, but all of those are just old cases with one more dose. In 6 that grew an oxide or a nitride, it grew no metal, but nothing else either. For 7 precursors, its temperatures of decomposition were a mean 219 K from the published ones (42% of the absolute temperature; +162 K with its sign), or 120 K (23%; +40 K) if their carbon can become graphite, against 85 K for guessing their median. Many of the published ones are only upper bounds, and one is disputed. On the old cases, which are no test of the changes, it grew the metal in 19 of the 24 that did (RPBE in 4, and rev-vdW-DF2 in 2 if every adsorbate crowds every other), and wrongly in 3 of the 11 that didn't. It was off by 78 K (16%; +58 K) in 18 lowest reported temperatures of growth, against 47 K for guessing, and by 267 K (50%; +255 K) in 8 of decomposition, or 126 K (24%; +37 K) with graphite, against 86 K. Temperatures outside 50 to 650 °C count as those ends, and without graphite 9 of the 15 precursors didn't decompose below 650 °C. Most of the processes that grew the metal burn the ligands of Ru, Rh or Ir, and none confirms the model's growth from a chloride, or of a silicide or an aluminide. The model also missed our pass mark on published processes for Co, Cu, Ni, Pt, W and four nitrides, with no silicide or aluminide among them. They were listed beforehand, but the model was then changed after runs on closely related cycles, and a few weren't calculated. In rev-vdW-DF2 it grew the metal in 13 of 15 that did (7 if every adsorbate crowds every other, and 4 in RPBE), though two of those were only a Cu precursor's own decomposition. The count stayed at 13 until more of nitrogen's steps were added, which made it 14, but that came after these results had been seen, so the gain is no test. It grew the metal in just 2 of 12 more that had been set aside as poorer tests. It grew a conducting nitride in 2 of 10 that did, and only from 450 °C. Of 28 that gave an oxide, another nitride or nothing, it wrongly grew the conductor in 11 (4 with that crowding), and nothing in 14. With O₂ or O₃ as the only co-reactant, all 12 processes of Co, Cu, Ni and W really gave oxides, but it gave the metal in 7. It was off by a mean 122 K (23% of the absolute temperature; +89 K with its sign) in 11 lowest reported temperatures of growth, most of all on the nitrides, against 79 K for guessing their median. In 11 temperatures of decomposition, many only bounds and none on Cu or Ni, it was off by 264 K (51%; +264 K), or 135 K (26%; +84 K) with graphite, against 66 K. Those figures count as 650 °C the 2 that didn't grow below that, and the 7 that didn't decompose (1 with graphite)."], "members": [{"member": "Ni(CH2CHCH2)2", "note": "Perhaps lower in rev-vdW-DF2, r²SCAN+rVV10, optB88-vdW and RPBE. With shared crowding, 473 K. Any metal from the precursor by itself grows at this compound face's rates, though it would soon cover the face, so such growth may be false. The precursor's carbon has no sink in the model's main runs, so any that stays shuts the face, and limits the growth by assumption. A lack of deposition by the precursor alone, or a window's upper end, is therefore no sign that it's stable. In the other limit, if its carbon can also become graphite with no barrier, which may be too easy, the precursor alone first goes on depositing at 250 °C in rev-vdW-DF2. Only bare C atoms and chains become graphite, so any other fragments can jam the face, and delay that by over 100 K. Near or below the simulated amounts of Ni*, CH2CHCH2* and CH3*, DFT's layers rebuild the face or react, so their saturation is unsure, and a real face may go on reacting.", "rev-vdW-DF2": 323.0, "r²SCAN+rVV10": 323.0, "optB88-vdW": 323.0, "RPBE": 323.0}, {"member": "Ni(CH2CHCH2)Cp", "note": "Perhaps lower in rev-vdW-DF2, r²SCAN+rVV10, optB88-vdW and RPBE. With shared crowding, 448 K. Any metal from the precursor by itself grows at this compound face's rates, though it would soon cover the face, so such growth may be false. The precursor's carbon has no sink in the model's main runs, so any that stays shuts the face, and limits the growth by assumption. A lack of deposition by the precursor alone, or a window's upper end, is therefore no sign that it's stable. In the other limit, if its carbon can also become graphite with no barrier, which may be too easy, the precursor alone first goes on depositing at 550 °C in rev-vdW-DF2. Only bare C atoms and chains become graphite, so any other fragments can jam the face, and delay that by over 100 K. Near or below the simulated amounts of CH3*, DFT's layers rebuild the face or react, so their saturation is unsure, and a real face may go on reacting.", "rev-vdW-DF2": 323.0, "r²SCAN+rVV10": 323.0, "optB88-vdW": 323.0, "RPBE": 323.0}, {"member": "Ni(CO)4", "note": "None up to 923 K in rev-vdW-DF2, r²SCAN+rVV10, optB88-vdW and RPBE. Any metal from the precursor by itself grows at this compound face's rates, though it would soon cover the face, so such growth may be false. The precursor's carbon has no sink in the model's main runs, so any that stays shuts the face, and limits the growth by assumption. A lack of deposition by the precursor alone, or a window's upper end, is therefore no sign that it's stable. In the other limit, if its carbon can also become graphite with no barrier, which may be too easy, the precursor alone first goes on depositing at 275 °C in rev-vdW-DF2. Only bare C atoms and chains become graphite, so any other fragments can jam the face, and delay that by over 100 K."}, {"member": "Ni(EtCp)2", "note": "None up to 923 K in RPBE. Perhaps lower in rev-vdW-DF2, r²SCAN+rVV10 and optB88-vdW. Any metal from the precursor by itself grows at this compound face's rates, though it would soon cover the face, so such growth may be false. The precursor's carbon has no sink in the model's main runs, so any that stays shuts the face, and limits the growth by assumption. A lack of deposition by the precursor alone, or a window's upper end, is therefore no sign that it's stable. In the other limit, if its carbon can also become graphite with no barrier, which may be too easy, the precursor alone first goes on depositing at 150 °C in rev-vdW-DF2. Only bare C atoms and chains become graphite, so any other fragments can jam the face, and delay that by over 100 K. Near or below the simulated amounts of Ni* and CH3*, DFT's layers rebuild the face or react, so their saturation is unsure, and a real face may go on reacting.", "rev-vdW-DF2": 323.0, "r²SCAN+rVV10": 323.0, "optB88-vdW": 323.0}, {"member": "Ni(Me-amd)2", "note": "Perhaps lower in rev-vdW-DF2, r²SCAN+rVV10, optB88-vdW and RPBE. With shared crowding, 398 K. Any metal from the precursor by itself grows at this compound face's rates, though it would soon cover the face, so such growth may be false. As the precursor lands, a ligand already lets go of much of its hold on the metal, so its binding includes that, and its first barriers aren't those of the whole molecule. Whether a search finds such a form is partly chance, and can make similar precursors' binding differ by over 2 eV. The precursor's carbon has no sink in the model's main runs, so any that stays shuts the face, and limits the growth by assumption. A lack of deposition by the precursor alone, or a window's upper end, is therefore no sign that it's stable. In the other limit, if its carbon can also become graphite with no barrier, which may be too easy, the precursor alone first goes on depositing at 325 °C in rev-vdW-DF2. Only bare C atoms and chains become graphite, so any other fragments can jam the face, and delay that by over 100 K. Near or below the simulated amounts of Ni* and CH3*, DFT's layers rebuild the face or react, so their saturation is unsure, and a real face may go on reacting.", "rev-vdW-DF2": 323.0, "r²SCAN+rVV10": 323.0, "optB88-vdW": 323.0, "RPBE": 323.0}, {"member": "Ni(acac)2", "note": "None up to 923 K in RPBE. Perhaps lower in rev-vdW-DF2, r²SCAN+rVV10 and optB88-vdW. The precursor's carbon has no sink in the model's main runs, so any that stays shuts the face, and limits the growth by assumption. A lack of deposition by the precursor alone, or a window's upper end, is therefore no sign that it's stable. In the other limit, if its carbon can also become graphite with no barrier, which may be too easy, the precursor alone still stops up to 650 °C in rev-vdW-DF2. Other residues, or fragments that don't reach bare C, can still shut the face, so that is no sign of stability either. Near or below the simulated amounts of O*, DFT's layers rebuild the face or react, so their saturation is unsure, and a real face may go on reacting.", "rev-vdW-DF2": 323.0, "r²SCAN+rVV10": 323.0, "optB88-vdW": 323.0}, {"member": "Ni(dmap)2", "note": "None up to 923 K in RPBE. Perhaps lower in rev-vdW-DF2, r²SCAN+rVV10 and optB88-vdW. With shared crowding, 473 K. Any metal from the precursor by itself grows at this compound face's rates, though it would soon cover the face, so such growth may be false. The precursor's carbon has no sink in the model's main runs, so any that stays shuts the face, and limits the growth by assumption. A lack of deposition by the precursor alone, or a window's upper end, is therefore no sign that it's stable. In the other limit, if its carbon can also become graphite with no barrier, which may be too easy, the precursor alone still stops up to 650 °C in rev-vdW-DF2. Other residues, or fragments that don't reach bare C, can still shut the face, so that is no sign of stability either. Near or below the simulated amounts of O*, DFT's layers rebuild the face or react, so their saturation is unsure, and a real face may go on reacting.", "rev-vdW-DF2": 323.0, "r²SCAN+rVV10": 323.0, "optB88-vdW": 323.0}, {"member": "Ni(iPr-amd)2", "note": "None up to 923 K in RPBE. Any metal from the precursor by itself grows at this compound face's rates, though it would soon cover the face, so such growth may be false. As the precursor lands, a ligand already lets go of much of its hold on the metal, so its binding includes that, and its first barriers aren't those of the whole molecule. Whether a search finds such a form is partly chance, and can make similar precursors' binding differ by over 2 eV. The precursor's carbon has no sink in the model's main runs, so any that stays shuts the face, and limits the growth by assumption. A lack of deposition by the precursor alone, or a window's upper end, is therefore no sign that it's stable. Only bare C atoms and chains become graphite, so any other fragments can jam the face, and delay that by over 100 K. Near or below the simulated amounts of CH3*, DFT's layers rebuild the face or react, so their saturation is unsure, and a real face may go on reacting."}, {"member": "Ni(iPr-dad)2", "note": "None up to 923 K in RPBE. With shared crowding, 448 K. Any metal from the precursor by itself grows at this compound face's rates, though it would soon cover the face, so such growth may be false. The precursor's carbon has no sink in the model's main runs, so any that stays shuts the face, and limits the growth by assumption. A lack of deposition by the precursor alone, or a window's upper end, is therefore no sign that it's stable. In the other limit, if its carbon can also become graphite with no barrier, which may be too easy, the precursor alone first goes on depositing at 400 °C in rev-vdW-DF2. Only bare C atoms and chains become graphite, so any other fragments can jam the face, and delay that by over 100 K. Near or below the simulated amounts of CH3*, DFT's layers rebuild the face or react, so their saturation is unsure, and a real face may go on reacting.", "rev-vdW-DF2": 373.0, "r²SCAN+rVV10": 373.0, "optB88-vdW": 398.0}, {"member": "Ni(tmeda)Cl2", "note": "None up to 923 K in rev-vdW-DF2, r²SCAN+rVV10 and optB88-vdW. Any metal from the precursor by itself grows at this compound face's rates, though it would soon cover the face, so such growth may be false. The precursor's carbon has no sink in the model's main runs, so any that stays shuts the face, and limits the growth by assumption. A lack of deposition by the precursor alone, or a window's upper end, is therefore no sign that it's stable. In the other limit, if its carbon can also become graphite with no barrier, which may be too easy, the precursor alone first goes on depositing at 575 °C in rev-vdW-DF2. Only bare C atoms and chains become graphite, so any other fragments can jam the face, and delay that by over 100 K. Each functional takes free Ni(tmeda)Cl2 at its own lowest spin, with 0 unpaired electrons in rev-vdW-DF2, but 2 in r²SCAN+rVV10 and 2 in RPBE. On the face they all began from rev-vdW-DF2's spin, so one that favours another may bind it too weakly, by up to several tenths of an eV. Near or below the simulated amounts of Ni*, CH3* and Cl*, DFT's layers rebuild the face or react, so their saturation is unsure, and a real face may go on reacting.", "RPBE": 923.0}, {"member": "NiCp(NO)", "note": "Perhaps lower in rev-vdW-DF2, r²SCAN+rVV10 and optB88-vdW. With shared crowding, 498 K. Any metal from the precursor by itself grows at this compound face's rates, though it would soon cover the face, so such growth may be false. The precursor's carbon has no sink in the model's main runs, so any that stays shuts the face, and limits the growth by assumption. A lack of deposition by the precursor alone, or a window's upper end, is therefore no sign that it's stable. In the other limit, if its carbon can also become graphite with no barrier, which may be too easy, the precursor alone still stops up to 650 °C in rev-vdW-DF2. Other residues, or fragments that don't reach bare C, can still shut the face, so that is no sign of stability either. Near or below the simulated amounts of N* and O*, DFT's layers rebuild the face or react, so their saturation is unsure, and a real face may go on reacting.", "rev-vdW-DF2": 323.0, "r²SCAN+rVV10": 323.0, "optB88-vdW": 323.0}, {"member": "NiCp2", "note": "None up to 923 K in RPBE. Perhaps lower in rev-vdW-DF2 and optB88-vdW. With shared crowding, 473 K. Any metal from the precursor by itself grows at this compound face's rates, though it would soon cover the face, so such growth may be false. The precursor's carbon has no sink in the model's main runs, so any that stays shuts the face, and limits the growth by assumption. A lack of deposition by the precursor alone, or a window's upper end, is therefore no sign that it's stable. In the other limit, if its carbon can also become graphite with no barrier, which may be too easy, the precursor alone first goes on depositing at 625 °C in rev-vdW-DF2. Only bare C atoms and chains become graphite, so any other fragments can jam the face, and delay that by over 100 K. Near or below the simulated amounts of CH3*, DFT's layers rebuild the face or react, so their saturation is unsure, and a real face may go on reacting.", "rev-vdW-DF2": 323.0, "r²SCAN+rVV10": 348.0, "optB88-vdW": 323.0}]}, {"quantity": "the lowest temperature at which the precursor by itself goes on depositing if its carbon can also become graphite with no barrier, in K", "methods_and_checks": ["Our own mean-field simulations of thermal ALD on one face of the film, every 25 °C from 50 to 650 °C, with rate constants from plane-wave DFT: rev-vdW-DF2's structures and vibrations, and each functional's single points. Doses are 10 Pa of the precursor for 2 s and 100 Pa of each co-reactant for 10 s. optB88-vdW is close kin to rev-vdW-DF2, and RPBE has no dispersion, which can give a molecule a false barrier to landing. The model has only the film's own surface and buries free carbon only where a quantity says so, so it can miss the decomposition that ends a real window. It assumes that by-products never return, so that an uphill cycle can run, that a dose of Si or B limits itself, and that just one layer of a compound film can react in a cycle, and mixes freely. It also assumes that H and a co-reactant's own species don't crowd the precursor's, though in DFT's layers they do. Many windows rest on that, so a note gives rev-vdW-DF2's value with shared crowding where it differs. Each cycle has its own list of steps, whose choice can change a carbon-bearing precursor's growth hundreds of times, and decide whether there is any. A full layer can jam, since a step's products need their whole size in it, which can give a false lack of growth. Growth can be very sensitive to those sizes: making one residue 7% smaller cut one cycle's a hundredfold, and giving fragments that differ only in H their own sizes, in place of one, moved some onsets by over 200 K, in several functionals alike. Growth counts as the film's where it's near its composition, the precursor doesn't go on depositing with its residues, and no one foreign solid stays favoured, with over one atom a nm² of its foreign elements on the face, through all the doses (in unlimited growth, the precursor's) of the last cycle, or of most of the last ones where they swing. One usually is after some dose, so a real film may be impure. Growth doesn't count as self-limited where a longer dose of the precursor, or of a co-reactant with Al or Zn, was found to raise the deposit steeply, to several layers. All four functionals put every checked deposition from a halide, a carbonyl or RuO4 too far uphill, by about half of its enthalpy's mean size, so a lack of growth, or etching, may be false even where they agree. This model missed our pass mark against published processes (70% of each outcome right, and temperatures within 50 K, better than guessing their median and 75% in order). So did an earlier version, whose cases guided its changes. It ran at its own doses, on flat faces, and is fitted to no case, but wasn't built blind to any. Growth counted, self-limited or not, at any temperature that the paper tried, unless one foreign solid stayed favoured. The figures are rev-vdW-DF2's. Its new cases are too few for a pass. Of 6 processes that grew the metal, it grew it in 3, but all of those are just old cases with one more dose. In 6 that grew an oxide or a nitride, it grew no metal, but nothing else either. For 7 precursors, its temperatures of decomposition were a mean 219 K from the published ones (42% of the absolute temperature; +162 K with its sign), or 120 K (23%; +40 K) if their carbon can become graphite, against 85 K for guessing their median. Many of the published ones are only upper bounds, and one is disputed. On the old cases, which are no test of the changes, it grew the metal in 19 of the 24 that did (RPBE in 4, and rev-vdW-DF2 in 2 if every adsorbate crowds every other), and wrongly in 3 of the 11 that didn't. It was off by 78 K (16%; +58 K) in 18 lowest reported temperatures of growth, against 47 K for guessing, and by 267 K (50%; +255 K) in 8 of decomposition, or 126 K (24%; +37 K) with graphite, against 86 K. Temperatures outside 50 to 650 °C count as those ends, and without graphite 9 of the 15 precursors didn't decompose below 650 °C. Most of the processes that grew the metal burn the ligands of Ru, Rh or Ir, and none confirms the model's growth from a chloride, or of a silicide or an aluminide. The model also missed our pass mark on published processes for Co, Cu, Ni, Pt, W and four nitrides, with no silicide or aluminide among them. They were listed beforehand, but the model was then changed after runs on closely related cycles, and a few weren't calculated. In rev-vdW-DF2 it grew the metal in 13 of 15 that did (7 if every adsorbate crowds every other, and 4 in RPBE), though two of those were only a Cu precursor's own decomposition. The count stayed at 13 until more of nitrogen's steps were added, which made it 14, but that came after these results had been seen, so the gain is no test. It grew the metal in just 2 of 12 more that had been set aside as poorer tests. It grew a conducting nitride in 2 of 10 that did, and only from 450 °C. Of 28 that gave an oxide, another nitride or nothing, it wrongly grew the conductor in 11 (4 with that crowding), and nothing in 14. With O₂ or O₃ as the only co-reactant, all 12 processes of Co, Cu, Ni and W really gave oxides, but it gave the metal in 7. It was off by a mean 122 K (23% of the absolute temperature; +89 K with its sign) in 11 lowest reported temperatures of growth, most of all on the nitrides, against 79 K for guessing their median. In 11 temperatures of decomposition, many only bounds and none on Cu or Ni, it was off by 264 K (51%; +264 K), or 135 K (26%; +84 K) with graphite, against 66 K. Those figures count as 650 °C the 2 that didn't grow below that, and the 7 that didn't decompose (1 with graphite)."], "members": [{"member": "Ni(CH2CHCH2)2", "note": "Any metal from the precursor by itself grows at this compound face's rates, though it would soon cover the face, so such growth may be false. The precursor's carbon has no sink in the model's main runs, so any that stays shuts the face, and limits the growth by assumption. A lack of deposition by the precursor alone, or a window's upper end, is therefore no sign that it's stable. In the other limit, if its carbon can also become graphite with no barrier, which may be too easy, the precursor alone first goes on depositing at 250 °C in rev-vdW-DF2. Only bare C atoms and chains become graphite, so any other fragments can jam the face, and delay that by over 100 K. Near or below the simulated amounts of Ni*, CH2CHCH2* and CH3*, DFT's layers rebuild the face or react, so their saturation is unsure, and a real face may go on reacting.", "rev-vdW-DF2": 523.0, "r²SCAN+rVV10": 523.0, "optB88-vdW": 523.0, "RPBE": 498.0}, {"member": "Ni(CH2CHCH2)Cp", "note": "No temperature can be given in RPBE. Any metal from the precursor by itself grows at this compound face's rates, though it would soon cover the face, so such growth may be false. The precursor's carbon has no sink in the model's main runs, so any that stays shuts the face, and limits the growth by assumption. A lack of deposition by the precursor alone, or a window's upper end, is therefore no sign that it's stable. In the other limit, if its carbon can also become graphite with no barrier, which may be too easy, the precursor alone first goes on depositing at 550 °C in rev-vdW-DF2. Only bare C atoms and chains become graphite, so any other fragments can jam the face, and delay that by over 100 K. Near or below the simulated amounts of CH3*, DFT's layers rebuild the face or react, so their saturation is unsure, and a real face may go on reacting.", "rev-vdW-DF2": 823.0, "r²SCAN+rVV10": 873.0, "optB88-vdW": 848.0}, {"member": "Ni(CO)4", "note": "No temperature can be given in RPBE. With shared crowding, none. Any metal from the precursor by itself grows at this compound face's rates, though it would soon cover the face, so such growth may be false. The precursor's carbon has no sink in the model's main runs, so any that stays shuts the face, and limits the growth by assumption. A lack of deposition by the precursor alone, or a window's upper end, is therefore no sign that it's stable. In the other limit, if its carbon can also become graphite with no barrier, which may be too easy, the precursor alone first goes on depositing at 275 °C in rev-vdW-DF2. Only bare C atoms and chains become graphite, so any other fragments can jam the face, and delay that by over 100 K.", "optB88-vdW": 498.0}, {"member": "Ni(EtCp)2", "note": "No temperature can be given in RPBE. With shared crowding, none. Any metal from the precursor by itself grows at this compound face's rates, though it would soon cover the face, so such growth may be false. The precursor's carbon has no sink in the model's main runs, so any that stays shuts the face, and limits the growth by assumption. A lack of deposition by the precursor alone, or a window's upper end, is therefore no sign that it's stable. In the other limit, if its carbon can also become graphite with no barrier, which may be too easy, the precursor alone first goes on depositing at 150 °C in rev-vdW-DF2. Only bare C atoms and chains become graphite, so any other fragments can jam the face, and delay that by over 100 K. Near or below the simulated amounts of Ni* and CH3*, DFT's layers rebuild the face or react, so their saturation is unsure, and a real face may go on reacting.", "rev-vdW-DF2": 423.0, "optB88-vdW": 398.0}, {"member": "Ni(Me-amd)2", "note": "With shared crowding, 748 K. Any metal from the precursor by itself grows at this compound face's rates, though it would soon cover the face, so such growth may be false. As the precursor lands, a ligand already lets go of much of its hold on the metal, so its binding includes that, and its first barriers aren't those of the whole molecule. Whether a search finds such a form is partly chance, and can make similar precursors' binding differ by over 2 eV. The precursor's carbon has no sink in the model's main runs, so any that stays shuts the face, and limits the growth by assumption. A lack of deposition by the precursor alone, or a window's upper end, is therefore no sign that it's stable. In the other limit, if its carbon can also become graphite with no barrier, which may be too easy, the precursor alone first goes on depositing at 325 °C in rev-vdW-DF2. Only bare C atoms and chains become graphite, so any other fragments can jam the face, and delay that by over 100 K. Near or below the simulated amounts of Ni* and CH3*, DFT's layers rebuild the face or react, so their saturation is unsure, and a real face may go on reacting.", "RPBE": 673.0}, {"member": "Ni(acac)2", "note": "No temperature can be given in rev-vdW-DF2, r²SCAN+rVV10, optB88-vdW and RPBE. The precursor's carbon has no sink in the model's main runs, so any that stays shuts the face, and limits the growth by assumption. A lack of deposition by the precursor alone, or a window's upper end, is therefore no sign that it's stable. In the other limit, if its carbon can also become graphite with no barrier, which may be too easy, the precursor alone still stops up to 650 °C in rev-vdW-DF2. Other residues, or fragments that don't reach bare C, can still shut the face, so that is no sign of stability either. Near or below the simulated amounts of O*, DFT's layers rebuild the face or react, so their saturation is unsure, and a real face may go on reacting."}, {"member": "Ni(dmap)2", "note": "No temperature can be given in rev-vdW-DF2, r²SCAN+rVV10, optB88-vdW and RPBE. Any metal from the precursor by itself grows at this compound face's rates, though it would soon cover the face, so such growth may be false. The precursor's carbon has no sink in the model's main runs, so any that stays shuts the face, and limits the growth by assumption. A lack of deposition by the precursor alone, or a window's upper end, is therefore no sign that it's stable. In the other limit, if its carbon can also become graphite with no barrier, which may be too easy, the precursor alone still stops up to 650 °C in rev-vdW-DF2. Other residues, or fragments that don't reach bare C, can still shut the face, so that is no sign of stability either. Near or below the simulated amounts of O*, DFT's layers rebuild the face or react, so their saturation is unsure, and a real face may go on reacting."}, {"member": "Ni(iPr-amd)2", "note": "No temperature can be given in RPBE. With shared crowding, none. Any metal from the precursor by itself grows at this compound face's rates, though it would soon cover the face, so such growth may be false. As the precursor lands, a ligand already lets go of much of its hold on the metal, so its binding includes that, and its first barriers aren't those of the whole molecule. Whether a search finds such a form is partly chance, and can make similar precursors' binding differ by over 2 eV. The precursor's carbon has no sink in the model's main runs, so any that stays shuts the face, and limits the growth by assumption. A lack of deposition by the precursor alone, or a window's upper end, is therefore no sign that it's stable. Only bare C atoms and chains become graphite, so any other fragments can jam the face, and delay that by over 100 K. Near or below the simulated amounts of CH3*, DFT's layers rebuild the face or react, so their saturation is unsure, and a real face may go on reacting.", "r²SCAN+rVV10": 673.0}, {"member": "Ni(iPr-dad)2", "note": "No temperature can be given in RPBE. With shared crowding, none. Any metal from the precursor by itself grows at this compound face's rates, though it would soon cover the face, so such growth may be false. The precursor's carbon has no sink in the model's main runs, so any that stays shuts the face, and limits the growth by assumption. A lack of deposition by the precursor alone, or a window's upper end, is therefore no sign that it's stable. In the other limit, if its carbon can also become graphite with no barrier, which may be too easy, the precursor alone first goes on depositing at 400 °C in rev-vdW-DF2. Only bare C atoms and chains become graphite, so any other fragments can jam the face, and delay that by over 100 K. Near or below the simulated amounts of CH3*, DFT's layers rebuild the face or react, so their saturation is unsure, and a real face may go on reacting.", "rev-vdW-DF2": 673.0, "r²SCAN+rVV10": 698.0}, {"member": "Ni(tmeda)Cl2", "note": "With shared crowding, 898 K. Any metal from the precursor by itself grows at this compound face's rates, though it would soon cover the face, so such growth may be false. The precursor's carbon has no sink in the model's main runs, so any that stays shuts the face, and limits the growth by assumption. A lack of deposition by the precursor alone, or a window's upper end, is therefore no sign that it's stable. In the other limit, if its carbon can also become graphite with no barrier, which may be too easy, the precursor alone first goes on depositing at 575 °C in rev-vdW-DF2. Only bare C atoms and chains become graphite, so any other fragments can jam the face, and delay that by over 100 K. Each functional takes free Ni(tmeda)Cl2 at its own lowest spin, with 0 unpaired electrons in rev-vdW-DF2, but 2 in r²SCAN+rVV10 and 2 in RPBE. On the face they all began from rev-vdW-DF2's spin, so one that favours another may bind it too weakly, by up to several tenths of an eV. Near or below the simulated amounts of Ni*, CH3* and Cl*, DFT's layers rebuild the face or react, so their saturation is unsure, and a real face may go on reacting.", "rev-vdW-DF2": 848.0, "r²SCAN+rVV10": 848.0, "optB88-vdW": 848.0, "RPBE": 723.0}, {"member": "NiCp(NO)", "note": "No temperature can be given in rev-vdW-DF2, optB88-vdW and RPBE. With shared crowding, 898 K. Any metal from the precursor by itself grows at this compound face's rates, though it would soon cover the face, so such growth may be false. The precursor's carbon has no sink in the model's main runs, so any that stays shuts the face, and limits the growth by assumption. A lack of deposition by the precursor alone, or a window's upper end, is therefore no sign that it's stable. In the other limit, if its carbon can also become graphite with no barrier, which may be too easy, the precursor alone still stops up to 650 °C in rev-vdW-DF2. Other residues, or fragments that don't reach bare C, can still shut the face, so that is no sign of stability either. Near or below the simulated amounts of N* and O*, DFT's layers rebuild the face or react, so their saturation is unsure, and a real face may go on reacting.", "r²SCAN+rVV10": 923.0}, {"member": "NiCp2", "note": "No temperature can be given in r²SCAN+rVV10 and RPBE. With shared crowding, none. Any metal from the precursor by itself grows at this compound face's rates, though it would soon cover the face, so such growth may be false. The precursor's carbon has no sink in the model's main runs, so any that stays shuts the face, and limits the growth by assumption. A lack of deposition by the precursor alone, or a window's upper end, is therefore no sign that it's stable. In the other limit, if its carbon can also become graphite with no barrier, which may be too easy, the precursor alone first goes on depositing at 625 °C in rev-vdW-DF2. Only bare C atoms and chains become graphite, so any other fragments can jam the face, and delay that by over 100 K. Near or below the simulated amounts of CH3*, DFT's layers rebuild the face or react, so their saturation is unsure, and a real face may go on reacting.", "rev-vdW-DF2": 898.0, "optB88-vdW": 898.0}]}, {"quantity": "the width of the film's window of self-limited growth up to 400 °C, in K (25 for each temperature in it)", "methods_and_checks": ["Our own mean-field simulations of thermal ALD on one face of the film, every 25 °C from 50 to 650 °C, with rate constants from plane-wave DFT: rev-vdW-DF2's structures and vibrations, and each functional's single points. Doses are 10 Pa of the precursor for 2 s and 100 Pa of each co-reactant for 10 s. optB88-vdW is close kin to rev-vdW-DF2, and RPBE has no dispersion, which can give a molecule a false barrier to landing. The model has only the film's own surface and buries free carbon only where a quantity says so, so it can miss the decomposition that ends a real window. It assumes that by-products never return, so that an uphill cycle can run, that a dose of Si or B limits itself, and that just one layer of a compound film can react in a cycle, and mixes freely. It also assumes that H and a co-reactant's own species don't crowd the precursor's, though in DFT's layers they do. Many windows rest on that, so a note gives rev-vdW-DF2's value with shared crowding where it differs. Each cycle has its own list of steps, whose choice can change a carbon-bearing precursor's growth hundreds of times, and decide whether there is any. A full layer can jam, since a step's products need their whole size in it, which can give a false lack of growth. Growth can be very sensitive to those sizes: making one residue 7% smaller cut one cycle's a hundredfold, and giving fragments that differ only in H their own sizes, in place of one, moved some onsets by over 200 K, in several functionals alike. Growth counts as the film's where it's near its composition, the precursor doesn't go on depositing with its residues, and no one foreign solid stays favoured, with over one atom a nm² of its foreign elements on the face, through all the doses (in unlimited growth, the precursor's) of the last cycle, or of most of the last ones where they swing. One usually is after some dose, so a real film may be impure. Growth doesn't count as self-limited where a longer dose of the precursor, or of a co-reactant with Al or Zn, was found to raise the deposit steeply, to several layers. All four functionals put every checked deposition from a halide, a carbonyl or RuO4 too far uphill, by about half of its enthalpy's mean size, so a lack of growth, or etching, may be false even where they agree. This model missed our pass mark against published processes (70% of each outcome right, and temperatures within 50 K, better than guessing their median and 75% in order). So did an earlier version, whose cases guided its changes. It ran at its own doses, on flat faces, and is fitted to no case, but wasn't built blind to any. Growth counted, self-limited or not, at any temperature that the paper tried, unless one foreign solid stayed favoured. The figures are rev-vdW-DF2's. Its new cases are too few for a pass. Of 6 processes that grew the metal, it grew it in 3, but all of those are just old cases with one more dose. In 6 that grew an oxide or a nitride, it grew no metal, but nothing else either. For 7 precursors, its temperatures of decomposition were a mean 219 K from the published ones (42% of the absolute temperature; +162 K with its sign), or 120 K (23%; +40 K) if their carbon can become graphite, against 85 K for guessing their median. Many of the published ones are only upper bounds, and one is disputed. On the old cases, which are no test of the changes, it grew the metal in 19 of the 24 that did (RPBE in 4, and rev-vdW-DF2 in 2 if every adsorbate crowds every other), and wrongly in 3 of the 11 that didn't. It was off by 78 K (16%; +58 K) in 18 lowest reported temperatures of growth, against 47 K for guessing, and by 267 K (50%; +255 K) in 8 of decomposition, or 126 K (24%; +37 K) with graphite, against 86 K. Temperatures outside 50 to 650 °C count as those ends, and without graphite 9 of the 15 precursors didn't decompose below 650 °C. Most of the processes that grew the metal burn the ligands of Ru, Rh or Ir, and none confirms the model's growth from a chloride, or of a silicide or an aluminide. The model also missed our pass mark on published processes for Co, Cu, Ni, Pt, W and four nitrides, with no silicide or aluminide among them. They were listed beforehand, but the model was then changed after runs on closely related cycles, and a few weren't calculated. In rev-vdW-DF2 it grew the metal in 13 of 15 that did (7 if every adsorbate crowds every other, and 4 in RPBE), though two of those were only a Cu precursor's own decomposition. The count stayed at 13 until more of nitrogen's steps were added, which made it 14, but that came after these results had been seen, so the gain is no test. It grew the metal in just 2 of 12 more that had been set aside as poorer tests. It grew a conducting nitride in 2 of 10 that did, and only from 450 °C. Of 28 that gave an oxide, another nitride or nothing, it wrongly grew the conductor in 11 (4 with that crowding), and nothing in 14. With O₂ or O₃ as the only co-reactant, all 12 processes of Co, Cu, Ni and W really gave oxides, but it gave the metal in 7. It was off by a mean 122 K (23% of the absolute temperature; +89 K with its sign) in 11 lowest reported temperatures of growth, most of all on the nitrides, against 79 K for guessing their median. In 11 temperatures of decomposition, many only bounds and none on Cu or Ni, it was off by 264 K (51%; +264 K), or 135 K (26%; +84 K) with graphite, against 66 K. Those figures count as 650 °C the 2 that didn't grow below that, and the 7 that didn't decompose (1 with graphite)."], "members": [{"member": "Ni(CH2CHCH2)2", "note": "Any metal from the precursor by itself grows at this compound face's rates, though it would soon cover the face, so such growth may be false. The precursor's carbon has no sink in the model's main runs, so any that stays shuts the face, and limits the growth by assumption. A lack of deposition by the precursor alone, or a window's upper end, is therefore no sign that it's stable. In the other limit, if its carbon can also become graphite with no barrier, which may be too easy, the precursor alone first goes on depositing at 250 °C in rev-vdW-DF2. Only bare C atoms and chains become graphite, so any other fragments can jam the face, and delay that by over 100 K. At 225 °C in RPBE, where no growth is given, Ni starts to deposit within 200 more cycles, though perhaps not as the pure film. A functional was run so long at one temperature at most, so growth may start late at others too. Near or below the simulated amounts of Ni*, CH2CHCH2* and CH3*, DFT's layers rebuild the face or react, so their saturation is unsure, and a real face may go on reacting.", "rev-vdW-DF2": 0.0, "r²SCAN+rVV10": 0.0, "optB88-vdW": 0.0, "RPBE": 0.0}, {"member": "Ni(CH2CHCH2)Cp", "note": "Any metal from the precursor by itself grows at this compound face's rates, though it would soon cover the face, so such growth may be false. The precursor's carbon has no sink in the model's main runs, so any that stays shuts the face, and limits the growth by assumption. A lack of deposition by the precursor alone, or a window's upper end, is therefore no sign that it's stable. In the other limit, if its carbon can also become graphite with no barrier, which may be too easy, the precursor alone first goes on depositing at 550 °C in rev-vdW-DF2. Only bare C atoms and chains become graphite, so any other fragments can jam the face, and delay that by over 100 K. Near or below the simulated amounts of CH3*, DFT's layers rebuild the face or react, so their saturation is unsure, and a real face may go on reacting.", "rev-vdW-DF2": 0.0, "r²SCAN+rVV10": 0.0, "optB88-vdW": 0.0, "RPBE": 0.0}, {"member": "Ni(CO)4", "note": "Any metal from the precursor by itself grows at this compound face's rates, though it would soon cover the face, so such growth may be false. The precursor's carbon has no sink in the model's main runs, so any that stays shuts the face, and limits the growth by assumption. A lack of deposition by the precursor alone, or a window's upper end, is therefore no sign that it's stable. In the other limit, if its carbon can also become graphite with no barrier, which may be too easy, the precursor alone first goes on depositing at 275 °C in rev-vdW-DF2. Only bare C atoms and chains become graphite, so any other fragments can jam the face, and delay that by over 100 K. At 450 °C in r²SCAN+rVV10 the cycles don't settle, but swing, and their mean is given. Such swings need the model's uniform layer, and may not be real. Near or below the simulated amounts of CH3*, DFT's layers rebuild the face or react, so their saturation is unsure, and a real face may go on reacting.", "rev-vdW-DF2": 0.0, "r²SCAN+rVV10": 0.0, "optB88-vdW": 0.0, "RPBE": 0.0}, {"member": "Ni(EtCp)2", "note": "Any metal from the precursor by itself grows at this compound face's rates, though it would soon cover the face, so such growth may be false. The precursor's carbon has no sink in the model's main runs, so any that stays shuts the face, and limits the growth by assumption. A lack of deposition by the precursor alone, or a window's upper end, is therefore no sign that it's stable. In the other limit, if its carbon can also become graphite with no barrier, which may be too easy, the precursor alone first goes on depositing at 150 °C in rev-vdW-DF2. Only bare C atoms and chains become graphite, so any other fragments can jam the face, and delay that by over 100 K. Growth counts as self-limited at 500 to 525 °C in r²SCAN+rVV10, though it's unlimited at a lower temperature. Only thresholds tell the two apart, so it may still rise in step with the dose. At 100 °C in optB88-vdW, where no growth is given, Ni starts to deposit within 200 more cycles, though perhaps not as the pure film. A functional was run so long at one temperature at most, so growth may start late at others too. At 325 °C in r²SCAN+rVV10 the cycles don't settle, but swing, and their mean is given. Such swings need the model's uniform layer, and may not be real. Near or below the simulated amounts of Ni* and CH3*, DFT's layers rebuild the face or react, so their saturation is unsure, and a real face may go on reacting.", "rev-vdW-DF2": 0.0, "r²SCAN+rVV10": 0.0, "optB88-vdW": 0.0, "RPBE": 0.0}, {"member": "Ni(Me-amd)2", "note": "Any metal from the precursor by itself grows at this compound face's rates, though it would soon cover the face, so such growth may be false. As the precursor lands, a ligand already lets go of much of its hold on the metal, so its binding includes that, and its first barriers aren't those of the whole molecule. Whether a search finds such a form is partly chance, and can make similar precursors' binding differ by over 2 eV. The precursor's carbon has no sink in the model's main runs, so any that stays shuts the face, and limits the growth by assumption. A lack of deposition by the precursor alone, or a window's upper end, is therefore no sign that it's stable. In the other limit, if its carbon can also become graphite with no barrier, which may be too easy, the precursor alone first goes on depositing at 325 °C in rev-vdW-DF2. Only bare C atoms and chains become graphite, so any other fragments can jam the face, and delay that by over 100 K. In rev-vdW-DF2 at 250 to 275 and 400 °C a dose converts or removes nearly all of the main solid in the one layer within reach, so with a deeper reach it might go on. Near or below the simulated amounts of Ni* and CH3*, DFT's layers rebuild the face or react, so their saturation is unsure, and a real face may go on reacting.", "rev-vdW-DF2": 0.0, "r²SCAN+rVV10": 0.0, "optB88-vdW": 0.0, "RPBE": 0.0}, {"member": "Ni(PF3)4", "note": "Near or below the simulated amounts of CH3*, DFT's layers rebuild the face or react, so their saturation is unsure, and a real face may go on reacting.", "rev-vdW-DF2": 0.0, "r²SCAN+rVV10": 0.0, "optB88-vdW": 0.0, "RPBE": 0.0}, {"member": "Ni(acac)2", "note": "The precursor's carbon has no sink in the model's main runs, so any that stays shuts the face, and limits the growth by assumption. A lack of deposition by the precursor alone, or a window's upper end, is therefore no sign that it's stable. In the other limit, if its carbon can also become graphite with no barrier, which may be too easy, the precursor alone still stops up to 650 °C in rev-vdW-DF2. Other residues, or fragments that don't reach bare C, can still shut the face, so that is no sign of stability either. Near or below the simulated amounts of O*, DFT's layers rebuild the face or react, so their saturation is unsure, and a real face may go on reacting.", "rev-vdW-DF2": 0.0, "r²SCAN+rVV10": 0.0, "optB88-vdW": 0.0, "RPBE": 0.0}, {"member": "Ni(dmap)2", "note": "Any metal from the precursor by itself grows at this compound face's rates, though it would soon cover the face, so such growth may be false. The precursor's carbon has no sink in the model's main runs, so any that stays shuts the face, and limits the growth by assumption. A lack of deposition by the precursor alone, or a window's upper end, is therefore no sign that it's stable. In the other limit, if its carbon can also become graphite with no barrier, which may be too easy, the precursor alone still stops up to 650 °C in rev-vdW-DF2. Other residues, or fragments that don't reach bare C, can still shut the face, so that is no sign of stability either. Near or below the simulated amounts of O*, DFT's layers rebuild the face or react, so their saturation is unsure, and a real face may go on reacting.", "rev-vdW-DF2": 0.0, "r²SCAN+rVV10": 0.0, "optB88-vdW": 0.0, "RPBE": 0.0}, {"member": "Ni(iPr-amd)2", "note": "Any metal from the precursor by itself grows at this compound face's rates, though it would soon cover the face, so such growth may be false. As the precursor lands, a ligand already lets go of much of its hold on the metal, so its binding includes that, and its first barriers aren't those of the whole molecule. Whether a search finds such a form is partly chance, and can make similar precursors' binding differ by over 2 eV. The precursor's carbon has no sink in the model's main runs, so any that stays shuts the face, and limits the growth by assumption. A lack of deposition by the precursor alone, or a window's upper end, is therefore no sign that it's stable. Only bare C atoms and chains become graphite, so any other fragments can jam the face, and delay that by over 100 K. Near or below the simulated amounts of CH3*, DFT's layers rebuild the face or react, so their saturation is unsure, and a real face may go on reacting.", "rev-vdW-DF2": 0.0, "r²SCAN+rVV10": 0.0, "optB88-vdW": 0.0, "RPBE": 0.0}, {"member": "Ni(iPr-dad)2", "note": "Any metal from the precursor by itself grows at this compound face's rates, though it would soon cover the face, so such growth may be false. The precursor's carbon has no sink in the model's main runs, so any that stays shuts the face, and limits the growth by assumption. A lack of deposition by the precursor alone, or a window's upper end, is therefore no sign that it's stable. In the other limit, if its carbon can also become graphite with no barrier, which may be too easy, the precursor alone first goes on depositing at 400 °C in rev-vdW-DF2. Only bare C atoms and chains become graphite, so any other fragments can jam the face, and delay that by over 100 K. Near or below the simulated amounts of CH3*, DFT's layers rebuild the face or react, so their saturation is unsure, and a real face may go on reacting.", "rev-vdW-DF2": 0.0, "r²SCAN+rVV10": 0.0, "optB88-vdW": 0.0, "RPBE": 0.0}, {"member": "Ni(tmeda)Cl2", "note": "Any metal from the precursor by itself grows at this compound face's rates, though it would soon cover the face, so such growth may be false. The precursor's carbon has no sink in the model's main runs, so any that stays shuts the face, and limits the growth by assumption. A lack of deposition by the precursor alone, or a window's upper end, is therefore no sign that it's stable. In the other limit, if its carbon can also become graphite with no barrier, which may be too easy, the precursor alone first goes on depositing at 575 °C in rev-vdW-DF2. Only bare C atoms and chains become graphite, so any other fragments can jam the face, and delay that by over 100 K. Each functional takes free Ni(tmeda)Cl2 at its own lowest spin, with 0 unpaired electrons in rev-vdW-DF2, but 2 in r²SCAN+rVV10 and 2 in RPBE. On the face they all began from rev-vdW-DF2's spin, so one that favours another may bind it too weakly, by up to several tenths of an eV. At 175 °C in rev-vdW-DF2; 200 °C in optB88-vdW, where no growth is given, Ni starts to deposit within 200 more cycles, though perhaps not as the pure film. A functional was run so long at one temperature at most, so growth may start late at others too. Near or below the simulated amounts of Ni*, CH3* and Cl*, DFT's layers rebuild the face or react, so their saturation is unsure, and a real face may go on reacting.", "rev-vdW-DF2": 0.0, "r²SCAN+rVV10": 50.0, "optB88-vdW": 0.0, "RPBE": 0.0}, {"member": "NiCl2", "note": "For this halide the functionals may err downhill. rev-vdW-DF2's enthalpy of NiCl2(g) → Ni(s) + Cl2(g) at 25 °C is 0.29 eV, 63% under CCSD(T)'s 0.78 (which uses the metal's measured sublimation), and optB88-vdW's is near it. So their growth, above all by the precursor alone, may be false or begin too cold. Any metal from the precursor by itself grows at this compound face's rates, though it would soon cover the face, so such growth may be false. In rev-vdW-DF2 NiCl2's dose is over 10,000 times its vapour pressure at 50 to 275 °C, so it would probably just condense there. The model doesn't let it, so any growth there may be false. At 125 °C in rev-vdW-DF2, where no growth is given, Ni starts to deposit within 200 more cycles, though perhaps not as the pure film. A functional was run so long at one temperature at most, so growth may start late at others too. In rev-vdW-DF2 at 275 to 400 °C a dose converts or removes nearly all of the main solid in the one layer within reach, so with a deeper reach it might go on. Near or below the simulated amounts of Ni* and Cl*, DFT's layers rebuild the face or react, so their saturation is unsure, and a real face may go on reacting.", "rev-vdW-DF2": 0.0, "r²SCAN+rVV10": 50.0, "optB88-vdW": 0.0, "RPBE": 0.0}, {"member": "NiCp(NO)", "note": "Any metal from the precursor by itself grows at this compound face's rates, though it would soon cover the face, so such growth may be false. The precursor's carbon has no sink in the model's main runs, so any that stays shuts the face, and limits the growth by assumption. A lack of deposition by the precursor alone, or a window's upper end, is therefore no sign that it's stable. In the other limit, if its carbon can also become graphite with no barrier, which may be too easy, the precursor alone still stops up to 650 °C in rev-vdW-DF2. Other residues, or fragments that don't reach bare C, can still shut the face, so that is no sign of stability either. Near or below the simulated amounts of N* and O*, DFT's layers rebuild the face or react, so their saturation is unsure, and a real face may go on reacting.", "rev-vdW-DF2": 0.0, "r²SCAN+rVV10": 0.0, "optB88-vdW": 0.0, "RPBE": 0.0}, {"member": "NiCp2", "note": "Any metal from the precursor by itself grows at this compound face's rates, though it would soon cover the face, so such growth may be false. The precursor's carbon has no sink in the model's main runs, so any that stays shuts the face, and limits the growth by assumption. A lack of deposition by the precursor alone, or a window's upper end, is therefore no sign that it's stable. In the other limit, if its carbon can also become graphite with no barrier, which may be too easy, the precursor alone first goes on depositing at 625 °C in rev-vdW-DF2. Only bare C atoms and chains become graphite, so any other fragments can jam the face, and delay that by over 100 K. In rev-vdW-DF2 at 400 °C a dose converts or removes nearly all of the main solid in the one layer within reach, so with a deeper reach it might go on. Near or below the simulated amounts of CH3*, DFT's layers rebuild the face or react, so their saturation is unsure, and a real face may go on reacting.", "rev-vdW-DF2": 0.0, "r²SCAN+rVV10": 0.0, "optB88-vdW": 0.0, "RPBE": 0.0}], "agreement": {"margin": 25.0, "all methods but RPBE": {"on_each_member's_sign": {"agree": 0, "disagree": 0, "too_close_to_tell": 14}, "on_each_pair's_order": {"agree": 0, "disagree": 0, "too_close_to_tell": 91}}, "all methods": {"on_each_member's_sign": {"agree": 0, "disagree": 0, "too_close_to_tell": 14}, "on_each_pair's_order": {"agree": 0, "disagree": 0, "too_close_to_tell": 91}}, "r²SCAN+rVV10 against rev-vdW-DF2": {"on_each_member's_sign": {"agree": 0, "disagree": 0, "too_close_to_tell": 14}, "on_each_pair's_order": {"agree": 0, "disagree": 0, "too_close_to_tell": 91}, "mean_difference": 7.14, "mean_absolute_difference_as_percent_of_the_mean_size": null, "mean_absolute_difference_in_changes_between_members_as_percent_of_their_mean_size": null}, "optB88-vdW against rev-vdW-DF2": {"on_each_member's_sign": {"agree": 0, "disagree": 0, "too_close_to_tell": 14}, "on_each_pair's_order": {"agree": 0, "disagree": 0, "too_close_to_tell": 91}, "mean_difference": 0.0, "mean_absolute_difference_as_percent_of_the_mean_size": null, "mean_absolute_difference_in_changes_between_members_as_percent_of_their_mean_size": null}, "RPBE against rev-vdW-DF2": {"on_each_member's_sign": {"agree": 0, "disagree": 0, "too_close_to_tell": 14}, "on_each_pair's_order": {"agree": 0, "disagree": 0, "too_close_to_tell": 91}, "mean_difference": 0.0, "mean_absolute_difference_as_percent_of_the_mean_size": null, "mean_absolute_difference_in_changes_between_members_as_percent_of_their_mean_size": null}}}]}